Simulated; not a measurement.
{"formula": "KScP2Se7", "space_group": "C2", "property": "effective masses", "method": {"name": "r²SCAN+rVV10 without spin–orbit coupling or phonons, as the bare bands' conductivity masses, averaged over each edge's carriers at 300 K", "program": "The DFT code and BoltzTraP2 26.3.1", "known_error": "In our tests against HSE06 with spin–orbit coupling, r²SCAN's mean masses were 8% off for the electrons of 12 semiconductors and 13% off for the holes of nine, which were mostly too light."}, "notes": ["A carrier's mass is the harmonic mean over directions.", "The distance to the next band is the least at one k-point, among the states within 0.1 eV of the edge.", "Coordinates of k are in the reciprocal axes of the conventional cell.", "The remaining notes are on the crystal's structure and ground state.", "The gap in r²SCAN+rVV10 is typically 20 to 30% too narrow, by our tests."], "caution": "The crystal's structure or ground state is in some doubt; see the notes after the results.", "values": {"electron_mass_mₑ": 0.56, "electron_masses_by_direction_mₑ": {"at 2° from the normal to the bc plane": 0.33, "along b": 0.5, "at 2° from c": 2.7}, "electron_density_of_states_mass_mₑ": 1.1, "effective_density_of_conduction_states_at_300_K_per_cm3": 3e+19, "conduction_bottom_at": "near k = (0.06, 0, −0.19)", "distance_to_the_next_conduction_band_eV": 0.4, "hole_mass_mₑ": 1.2, "hole_masses_by_direction_mₑ": {"along [101]": 0.52, "along b": 3.2, "at 19° from [10−1]": 5.8}, "hole_density_of_states_mass_mₑ": 2.7, "effective_density_of_valence_states_at_300_K_per_cm3": 1.1e+20, "valence_top_at": "Γ", "distance_to_the_next_valence_band_eV": 0.05}, "structure": {"cell": {"a": 9.15, "b": 10.312, "c": 6.767, "beta": 100.84}, "sites": [["K", "2a", 0, 0, 0], ["Sc", "2b", 0, 0.5335, 0.5], ["P", "4c", 0.2027, 0.8848, 0.5871], ["Se", "2b", 0, 1.0207, 0.5], ["Se", "4c", 0.1483, 0.7166, 0.7555], ["Se", "4c", 0.1545, 0.5134, 0.2041], ["Se", "4c", 0.1997, 0.3532, 0.6785]], "relaxed_in": "r²SCAN+rVV10", "starting_structure": "a guess, made by putting other elements into another crystal's structure, and relaxing or resizing it with learned potentials"}, "ground_state": {"method": "r²SCAN+rVV10", "program": "dft", "energy_above_hull_meV_per_atom": 0, "magnetic_order": "none"}, "notes_on_the_results": {"notes": ["The conduction band comes within 0.02 eV of its bottom at Γ too.", "The remaining notes are on the crystal's structure and ground state.", "The crystal's relaxation moved far from the starting structure."]}, "run_times": {"this_property": ["r²SCAN+rVV10 single point with band energies, 6 runs (11 atoms, 36 k-points): from 7 s (bands at 60 k-points) to 78 s (bands at 320 k-points) on 16 vCPUs, summing to 4.5 min.", "r²SCAN+rVV10 single point with band energies (11 atoms, 36 k-points, bands at 1 k-point): 15 s on 4 vCPUs (Intel Xeon).", "BoltzTraP2, band interpolation and Boltzmann transport (11 atoms, 6 bands, 761 irreducible k-points): 45 s on 4 vCPUs (AMD EPYC).", "Together these used 77 vCPU-minutes."]}}